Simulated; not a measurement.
{"material": "P6/mmm YSi₂(10-11) on P-3m1 GeSb₄Te₇(0001)", "family": "metals on semiconductors and insulators", "design": {"substrate": "GeSb4Te7", "film": "YSi2 P6/mmm", "fit": 1}, "method": "Our DFT code. r²SCAN+rVV10 with PAW at 480 eV and a dipole correction, on two stoichiometric slabs that meet at one interface, in vacuum. A metal's slab is about 12 Å thick, and another's about 18 to 22 Å, or less in the densest crystals. The learned potential PET-MAD, with D3, thins the strained film, relaxes each slab's far face, and searches the placings of a few stored endings. It moves a magnetic metal, and some other magnets, only as a whole, and those thin as a usual metal does. For up to three pairs of endings, DFT then relaxes up to 6 Å on each side of the interface, with the rest of the film rigid, and the same atoms of each slab alone. The values are those of the pair with the highest work of separation less the cost of its two cuts, which is the potential's less what the bare slabs gain in DFT. Band edges are the unstrained bulk crystals' in HSE06, plus spin–orbit shifts from r²SCAN in VASP where an element is as heavy as Cu (in a magnet, only with Se, Br, Te or I). They are lined up by the atoms' potentials in each slab's middle, and followed to the interface along any field there. Where a metal's carriers enter r²SCAN's own bands, they are read just behind the relaxed atoms. The crystals were relaxed once beforehand in VASP's r²SCAN+rVV10, and PET-MAD ranked their faces.", "check_against_measurements": {"summary": "The barriers were compared with published measurements on 249 pairs, whatever face was measured and with a pair's two barriers related by its measured gap, and were 0.45 eV off for electrons and 0.53 for holes (root mean square), with the largest misses on wide gaps. Their differences between two substrates under one metal beat predicting none, though for electrons only narrowly without the gaps of over 5 eV, but those between two metals on one substrate didn't: they were 0.44 eV off against 0.38, though 70% of those measured at 0.2 eV or more had the right sign. The works were compared with those of 62 pairs, mostly from liquid drops on ceramics or glass and then raised by 28% (the median by which the solid metals' calculated surface energies exceed their liquids' measured surface tensions), and were 0.76 J/m² too high on average, most of all on nitrides, SiC and diamond, and their differences were worse than predicting none (1.04 against 0.54 J/m²). The dipole is unchecked. Where two metals' barriers were calculated to differ by 0.65 eV or more, the measured difference was typically a third of that, so a ranking of metals is the calculation's, and may not hold in real contacts. The 25 electron barriers that were calculated at 0.6 eV or less, with 1.5 eV or more for holes, were 0.5 eV too low on average. About a fifth of the library was added after this comparison: most of its magnets, ordered alloys and semimetals, every crystal of over 24 atoms, and those with Pr, Nd or a noble gas. Eleven electron barriers with those metals, seven of them Cr's, were then 0.77 eV off, or 0.43 without Cr on BN, which was 2.2 eV too low. Three more were stopped unfinished.", "properties": {"electron barrier": {"bar": "missed, with an error in a change of substrate of 0.63 eV, against a bar of 0.40 and 1.31 for predicting no change", "least_change_taken_as_resolved": "0.65 eV"}, "hole barrier": {"bar": "missed, with an error in a change of substrate of 0.80 eV, against a bar of 0.40 and 1.71 for predicting no change", "least_change_taken_as_resolved": "0.8 eV"}}, "failed": {"a barrier's change between two metals on one substrate": "an error of 0.44 eV, against a bar of 0.40 and 0.38 for predicting no change", "work of separation": "an error in a change of 1.04 J/m², against a bar of 0.45 and 0.54 for predicting no change"}}, "known_limit": "Against measurements of liquid metals on crystals with a gap, this method's works of separation did worse than predicting no change. They are those of ideal, clean faces, and can be many times the measured ones, above all on diamond, SiC and nitrides.", "no_result": "The band edges of bulk GeSb₄Te₇ couldn't be calculated, so no DFT was run on the interface. The electrons did not reach self-consistency.", "run_times": ["structure search with the learned potential PET-MAD and D3 (186 atoms): 243 s on 16 vCPUs (AMD EPYC).", "r²SCAN+rVV10 potentials and edges of a bulk crystal in our DFT code (12 atoms): 17 s on 16 vCPUs (AMD EPYC).", "HSE06 band edges of a bulk crystal in our DFT code (12 atoms): 36 s on 16 vCPUs (AMD EPYC).", "a step, with no result: 393 s on 16 vCPUs (AMD EPYC)."]}